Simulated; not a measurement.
{"material": "P4/mmm FePt(101) on Pn-3m SiC₂N₄(111)", "family": "metals on semiconductors and insulators", "design": {"substrate": "SiC2N4", "film": "FePt", "fit": 1}, "method": "One abrupt interface between two stoichiometric slabs in vacuum, at 0 K, with the film strained to the substrate. Indices are on the axes of each space group's standard setting. Each crystal was relaxed beforehand in r²SCAN+rVV10 in VASP. The learned potential PET-MAD ranked its faces and endings, and with D3 chose the arrangement, and but for magnetic metals and some other magnets set the film's thinning and inner displacements and each slab's far face, which DFT holds as they are. r²SCAN+rVV10 in our DFT code (PAW, 480 eV, dipole correction) relaxed up to 6 Å on each side of the interface, and the same atoms of each slab alone, for up to three pairs of endings. The values are those of the pair with the highest work of separation less the cost of its two cuts, which is the potential's less what the bare slabs gain in DFT. That pair's bare substrate is then looked up in a table, made once beforehand, of the slabs that this library's calculations relaxed for the same cut of that face. The lowest in the same cell and on the same k-mesh is taken, unless one on another mesh, or in a smaller cell that tiles this one, is clearly lower. Any with more paired anions is passed over. The table's slab is run as it stands, in this cell and on this k-mesh, and here it's 0.51 J/m² lower than the search's own. So the work of separation, the substrate's bare levels and the dipole are that slab's. The bare film is the search's own, and may not be its lowest. The field that carries the joined cell's band edges to the interface is still fitted with the search's own slab. Band edges are those of the unstrained bulk crystals in HSE06, plus any spin–orbit shift, lined up by the atoms' potentials in each slab's middle, and followed to the interface along any field there.", "check_against_measurements": {"summary": "The barriers were compared with published measurements on 249 pairs, whatever face was measured and with a pair's two barriers related by its measured gap, and were 0.45 eV off for electrons and 0.53 for holes (root mean square), with the largest misses on wide gaps. Their differences between two substrates under one metal beat predicting none, though for electrons only narrowly without the gaps of over 5 eV, but those between two metals on one substrate didn't: they were 0.44 eV off against 0.38, though 70% of those measured at 0.2 eV or more had the right sign. The works were compared with those of 62 pairs, mostly from liquid drops on ceramics or glass and then raised by 28% (the median by which the solid metals' calculated surface energies exceed their liquids' measured surface tensions), and were 0.76 J/m² too high on average, most of all on nitrides, SiC and diamond, and their differences were worse than predicting none (1.04 against 0.54 J/m²). The dipole is unchecked. Where two metals' barriers were calculated to differ by 0.65 eV or more, the measured difference was typically a third of that, so a ranking of metals is the calculation's, and may not hold in real contacts. The 25 electron barriers that were calculated at 0.6 eV or less, with 1.5 eV or more for holes, were 0.5 eV too low on average. About a fifth of the library was added after this comparison: most of its magnets, ordered alloys and semimetals, every crystal of over 24 atoms, and those with Pr, Nd or a noble gas. Eleven electron barriers with those metals, seven of them Cr's, were then 0.77 eV off, or 0.43 without Cr on BN, which was 2.2 eV too low. Three more were stopped unfinished.", "properties": {"electron barrier": {"bar": "missed, with an error in a change of substrate of 0.63 eV, against a bar of 0.40 and 1.31 for predicting no change", "least_change_taken_as_resolved": "0.65 eV"}, "hole barrier": {"bar": "missed, with an error in a change of substrate of 0.80 eV, against a bar of 0.40 and 1.71 for predicting no change", "least_change_taken_as_resolved": "0.8 eV"}}, "failed": {"a barrier's change between two metals on one substrate": "an error of 0.44 eV, against a bar of 0.40 and 0.38 for predicting no change", "work of separation": "an error in a change of 1.04 J/m², against a bar of 0.45 and 0.54 for predicting no change"}}, "known_limit": "Against measurements of liquid metals on crystals with a gap, this method's works of separation did worse than predicting no change. They are those of ideal, clean faces, and can be many times the measured ones, above all on diamond, SiC and nitrides.", "warnings": ["Nothing tests how far the two crystals would react in time, or whether this interface could be grown. Other faces, endings or oxygen contents can give very different values."], "caution": "Some of these results are doubtful; see the notes after them.", "substrate": {"formula": "SiC2N4", "space_group": "Pn-3m", "lattice_lengths_A": [6.639, 6.639, 6.639], "face": "(111)", "cells_in_the_ending": 1, "outer_planes_before_relaxing": "SiN, N₃ at 0.8 Å, C₄ at 1.2 Å, N₃ at 1.6 Å", "on_the_relaxed_bare_face": "each element's outermost atom lies at a depth of 0.0 Å for N, 0.4 Å for C and 0.8 Å for Si", "hse06_gap_eV": 5.56, "r2scan_rvv10_gap_without_spin_orbit_coupling_eV": 4.79, "spin_orbit_coupling_included": false, "bare_ionisation_energy_eV": null, "bare_electron_affinity_eV": null}, "film": {"formula": "FePt", "space_group": "P4/mmm", "lattice_lengths_A": [2.727, 2.727, 3.709], "face": "(101)", "cells_in_the_ending": 1, "outer_planes_before_relaxing": "FePt, FePt at 2.2 Å", "on_the_relaxed_bare_face": "each element's outermost atom lies at a depth of 0.0 Å for Fe and 0.1 Å for Pt", "note": "The lattice lengths are the unstrained crystal's, and the bare levels the strained film's.", "bare_work_function_eV": 4.95}, "fit": "6 cells of FePt(101) on 1 of SiC₂N₄(111), with [1-3-1] along [10-1], in 76.4 Å² and 142 atoms; the film is strained by +2.0% and −0.6% in the plane and −0.8% along its normal", "values": {"electron_barrier_eV": 2.91, "hole_barrier_eV": 2.65, "work_of_separation_J_per_m2": 0.9, "shortest_distance_across_A": 2.0, "interface_dipole_eV": null}, "standard_errors": {}, "definitions": {"electron_barrier_eV": "The substrate's conduction edge less the Fermi level.", "hole_barrier_eV": "The Fermi level less the substrate's valence edge.", "work_of_separation_J_per_m2": "The energy to part the interface into two relaxed slabs, with the film still strained.", "shortest_distance_across_A": "The shortest distance between an atom of the substrate and one of the film.", "interface_dipole_eV": "How far joining raises the film's levels against the substrate's, from where a common vacuum level puts them."}, "search": ["the learned potential PET-MAD, with D3's dispersion, relaxed 32 placings, and has a work of separation of 1.76 J/m² for this one, against its own bare slabs", "SiC₂N₄ ends, before relaxing and in one cell of its face, in SiN, N₃ at 0.8 Å, C₄ at 1.2 Å, N₃ at 1.6 Å", "FePt ends, before relaxing and in one cell of its face, in FePt, FePt at 2.2 Å", "FePt's (101) is (111) on the fcc-like axes that are often used for it", "the potential has no spin, and was given Cr in place of Fe", "in the search, ferromagnetic FePt kept its bulk's structure throughout"], "other_endings": [], "bonding": "shortest distance across 2.00 Å (Fe–N, the film's atom first); contacts within 1.17 times their covalent radii and 0.7 Å of both atoms' shortest: Fe–N 6.5 per nm² at 2.00–2.29 Å, Pt–C 1.3 per nm² at 2.10 Å, Pt–N 1.3 per nm² at 2.18 Å, Pt–Si 1.3 per nm² at 2.34 Å, Fe–C 2.6 per nm² at 2.34–2.42 Å, Fe–Si 2.6 per nm² at 2.70–2.71 Å", "structure": {"cell_A": [[9.39, 0.0, 0.0], [-4.695, 8.132, 0.0], [0.0, 0.0, 43.2]], "symbols": "N Si N N N C C C C N N N Si N N Si N N N C C C C N N N Si N N Si N N N C C C C N N N Si N N Si N N N C C C C N N N Si N N Si N N N C C C C N N N Si N Fe Pt Fe Pt Fe Pt Fe Pt Fe Pt Fe Pt Fe Pt Fe Pt Fe Pt Fe Pt Fe Pt Fe Pt Fe Pt Fe Pt Fe Pt Fe Pt Fe Pt Fe Pt Fe Pt Fe Pt Fe Pt Fe Pt Fe Pt Fe Pt Fe Pt Fe Pt Fe Pt Fe Pt Fe Pt Fe Pt Fe Pt Fe Pt Fe Pt Fe Pt Fe Pt Fe Pt", "substrate_atoms": 70, "positions_from_the_learned_potential_A": [[8.86, 0.62, 7.01], [-0.16, 5.29, 8.42], [1.47, 5.18, 8.39], [-1.08, 3.93, 8.2], [-0.88, 6.76, 8.42], [9.13, 0.3, 8.13], [2.37, 4.34, 8.49], [7.15, 3.52, 8.29], [-0.58, 7.96, 8.54], [3.31, 3.6, 8.54], [6.02, 3.11, 8.33], [4.3, 0.99, 8.64], [4.57, 2.59, 9.1], [-4.64, 8.08, 9.3], [4.73, 2.71, 10.74], [-4.69, 8.13, 10.93], [-3.33, 7.33, 11.57], [3.33, 7.34, 11.57], [0.01, 1.57, 11.6], [4.69, 2.71, 11.96], [-2.35, 6.78, 11.96], [2.35, 6.78, 11.96], [-0.0, 2.71, 11.96], [-1.37, 6.21, 12.36], [1.37, 6.21, 12.36], [-0.0, 3.84, 12.36], [0.0, 5.42, 12.91], [4.69, 2.71, 13.16], [0.0, 5.42, 14.59], [4.69, 2.71, 14.83], [6.06, 1.92, 15.39], [3.33, 1.92, 15.39], [4.69, 4.29, 15.39], [0.0, 5.42, 15.79], [7.04, 1.36, 15.79], [2.35, 1.36, 15.79], [4.69, 5.42, 15.79], [8.02, 0.79, 16.19], [1.37, 0.79, 16.19], [4.69, 6.55, 16.19], [0.0, 0.0, 16.75], [0.0, 5.42, 16.99], [0.0, 0.0, 18.42], [-0.0, 5.42, 18.66], [1.37, 4.63, 19.22], [-1.37, 4.63, 19.22], [0.0, 7.0, 19.22], [0.0, 0.0, 19.62], [2.35, 4.07, 19.62], [-2.35, 4.07, 19.62], [4.69, -0.0, 19.62], [3.3, 3.53, 20.13], [6.04, 3.53, 19.99], [4.64, 1.17, 19.86], [4.7, 2.69, 20.54], [9.32, 0.05, 20.83], [4.96, 2.38, 22.18], [-0.29, 0.68, 22.36], [-4.04, 7.86, 23.44], [7.47, 0.46, 23.0], [-0.0, 2.38, 22.32], [4.76, 2.55, 23.38], [-2.77, 7.53, 23.78], [1.8, 7.92, 22.63], [0.01, 3.53, 22.68], [-1.98, 6.61, 23.22], [0.83, 7.29, 22.3], [0.13, 4.71, 23.03], [-0.28, 6.38, 23.32], [4.01, 3.44, 24.11], [4.39, 1.11, 36.19], [-2.65, 7.89, 36.19], [-1.13, 7.82, 34.0], [3.57, 2.4, 34.0], [-1.95, 6.39, 31.82], [2.75, 0.97, 31.82], [4.27, 0.9, 29.64], [-2.77, 7.67, 29.64], [-1.25, 7.6, 27.46], [3.45, 2.18, 27.46], [4.97, 2.11, 25.28], [2.62, 0.75, 25.28], [2.05, 2.47, 36.19], [-0.3, 1.11, 36.19], [1.22, 1.04, 34.0], [1.22, 3.75, 34.0], [-4.3, 7.75, 31.82], [0.4, 2.32, 31.82], [1.92, 2.25, 29.64], [-0.43, 0.9, 29.64], [1.1, 0.83, 27.46], [1.1, 3.54, 27.46], [2.62, 3.47, 25.28], [0.27, 2.11, 25.28], [-0.3, 3.82, 36.19], [6.74, 2.47, 36.19], [-1.13, 2.4, 34.0], [-1.13, 5.11, 34.0], [7.44, 0.97, 31.82], [-1.95, 3.68, 31.82], [-0.43, 3.61, 29.64], [6.62, 2.25, 29.64], [-1.25, 2.18, 27.46], [-1.25, 4.89, 27.46], [0.27, 4.82, 25.28], [7.32, 3.47, 25.28], [2.05, 7.89, 36.19], [-0.3, 6.53, 36.19], [1.22, 6.46, 34.0], [5.92, 1.04, 34.0], [0.4, 5.04, 31.82], [0.4, 7.75, 31.82], [1.92, 7.67, 29.64], [-0.43, 6.32, 29.64], [1.1, 6.25, 27.46], [5.79, 0.83, 27.46], [7.32, 0.75, 25.28], [0.27, 7.53, 25.28], [-2.65, 5.18, 36.19], [4.39, 3.82, 36.19], [5.92, 3.75, 34.0], [-3.47, 6.46, 34.0], [5.09, 2.32, 31.82], [5.09, 5.04, 31.82], [-2.77, 4.96, 29.64], [4.27, 3.61, 29.64], [5.79, 3.54, 27.46], [-3.6, 6.25, 27.46], [-2.07, 6.18, 25.28], [4.97, 4.82, 25.28], [4.39, 6.53, 36.19], [2.05, 5.18, 36.19], [3.57, 5.11, 34.0], [3.57, 7.82, 34.0], [2.75, 3.68, 31.82], [2.75, 6.39, 31.82], [4.27, 6.32, 29.64], [1.92, 4.96, 29.64], [3.45, 4.89, 27.46], [3.45, 7.6, 27.46], [4.97, 7.53, 25.28], [2.62, 6.18, 25.28]], "relaxed_positions_A": [[8.86, 0.62, 7.01], [-0.16, 5.29, 8.42], [1.47, 5.18, 8.39], [-1.08, 3.93, 8.2], [-0.88, 6.76, 8.42], [9.13, 0.3, 8.13], [2.37, 4.34, 8.49], [7.15, 3.52, 8.29], [-0.58, 7.96, 8.54], [3.31, 3.6, 8.54], [6.02, 3.11, 8.33], [4.3, 0.99, 8.64], [4.57, 2.59, 9.1], [-4.64, 8.08, 9.3], [4.73, 2.71, 10.74], [-4.69, 8.13, 10.93], [-3.33, 7.33, 11.57], [3.33, 7.34, 11.57], [0.01, 1.57, 11.6], [4.69, 2.71, 11.96], [-2.35, 6.78, 11.96], [2.35, 6.78, 11.96], [0.0, 2.71, 11.96], [-1.37, 6.21, 12.36], [1.37, 6.21, 12.36], [0.0, 3.84, 12.36], [0.0, 5.42, 12.91], [4.69, 2.71, 13.16], [0.0, 5.42, 14.59], [4.69, 2.71, 14.83], [6.06, 1.92, 15.39], [3.33, 1.92, 15.39], [4.69, 4.29, 15.39], [0.0, 5.42, 15.79], [7.04, 1.36, 15.79], [2.35, 1.36, 15.79], [4.69, 5.42, 15.79], [8.02, 0.79, 16.19], [1.37, 0.79, 16.19], [4.69, 6.55, 16.19], [0.0, 0.0, 16.75], [0.0, 5.42, 16.99], [0.0, 0.0, 18.42], [0.0, 5.42, 18.66], [1.37, 4.63, 19.22], [-1.37, 4.63, 19.22], [0.0, 7.0, 19.22], [0.0, 0.0, 19.62], [2.35, 4.07, 19.62], [-2.35, 4.07, 19.62], [4.69, 0.0, 19.62], [3.32, 3.51, 20.06], [6.04, 3.5, 19.96], [4.68, 1.15, 19.94], [4.7, 2.71, 20.51], [9.37, -0.01, 20.83], [4.82, 2.62, 22.18], [-0.26, 0.44, 22.45], [-4.02, 7.68, 23.55], [7.49, 0.13, 22.94], [-0.04, 2.15, 22.5], [4.38, 2.88, 23.26], [-2.73, 7.4, 23.91], [1.8, 7.6, 22.65], [-0.07, 3.3, 22.87], [-1.98, 6.47, 23.31], [0.77, 7.0, 22.45], [-0.04, 4.46, 23.28], [-0.3, 6.19, 23.58], [3.99, 3.07, 24.41], [4.37, 0.85, 36.53], [-2.67, 7.62, 36.53], [-1.15, 7.55, 34.34], [3.55, 2.13, 34.34], [-1.97, 6.12, 32.16], [2.72, 0.7, 32.16], [4.29, 0.69, 29.97], [-2.78, 7.44, 29.99], [-1.22, 7.49, 27.88], [3.48, 2.02, 27.75], [4.93, 1.63, 25.61], [2.56, 0.37, 25.6], [2.02, 2.2, 36.53], [-0.33, 0.85, 36.53], [1.2, 0.77, 34.34], [1.2, 3.49, 34.34], [-4.32, 7.48, 32.16], [0.37, 2.06, 32.16], [1.94, 2.06, 29.99], [-0.42, 0.68, 29.99], [1.2, 0.67, 27.9], [1.14, 3.41, 27.77], [2.37, 3.07, 25.58], [0.11, 1.64, 25.82], [-0.33, 3.56, 36.53], [6.72, 2.2, 36.53], [-1.15, 2.13, 34.34], [-1.15, 4.84, 34.34], [7.42, 0.7, 32.16], [-1.97, 3.41, 32.16], [-0.42, 3.43, 29.99], [6.61, 2.03, 30.0], [-1.2, 2.09, 27.94], [-1.18, 4.79, 27.71], [0.18, 4.33, 25.48], [7.18, 3.0, 25.78], [2.02, 7.62, 36.53], [-0.33, 6.27, 36.53], [1.2, 6.2, 34.34], [5.89, 0.77, 34.34], [0.37, 4.77, 32.16], [0.37, 7.48, 32.16], [1.95, 7.48, 29.98], [-0.42, 6.1, 29.99], [1.18, 6.13, 27.94], [5.83, 0.66, 27.74], [7.2, 0.33, 25.4], [0.2, 7.08, 25.69], [-2.67, 4.91, 36.53], [4.37, 3.56, 36.53], [5.89, 3.49, 34.34], [-3.5, 6.2, 34.34], [5.07, 2.06, 32.16], [5.07, 4.77, 32.16], [-2.76, 4.77, 29.95], [4.27, 3.38, 30.0], [5.83, 3.44, 27.91], [-3.55, 6.13, 27.68], [-2.19, 5.74, 25.47], [4.93, 4.54, 25.71], [4.37, 6.27, 36.53], [2.02, 4.91, 36.53], [3.55, 4.84, 34.34], [3.55, 7.55, 34.34], [2.72, 3.41, 32.16], [2.72, 6.12, 32.16], [4.29, 6.13, 29.96], [1.93, 4.74, 30.01], [3.54, 4.77, 27.91], [3.51, 7.52, 27.69], [4.75, 7.19, 25.38], [2.49, 5.72, 25.78]], "largest_force_eV_per_A": 0.15}, "notes_on_the_results": {"warnings": ["Alone, the slab of SiC₂N₄ has states deep in its gap, as a face that isn't fully reconstructed does. Its bare levels, the dipole and the work may therefore be far from a real surface's, and so may the line-up where the crystals hardly bond.", "The joined cell has rearranged, moving an atom of N in SiC₂N₄ by 1.7 Å, and another search could end elsewhere.", "Alone, the slab of SiC₂N₄ has rearranged, moving an atom of N by 3.1 Å. Its bare levels are that slab's, and the work is measured against it.", "The method joins the film to the table's slab again only where under 0.5 J/m² of work is left, so this joined cell is the search's own, and may not be the lowest. A lower one would have a higher work, and could have another line-up and dipole.", "The comparison with measurements had each search's own bare slabs and joined cell, so it doesn't test a work that is found this way."], "why_null": "Values of bare_ionisation_energy_eV, bare_electron_affinity_eV and interface_dipole_eV that aren't known to be sound are left out."}, "run_times": ["structure search with the learned potential PET-MAD and D3 (142 atoms): 837 s on 16 vCPUs (AMD EPYC).", "r²SCAN+rVV10 potentials and edges of a bulk crystal in our DFT code (14 atoms): 5 s on 16 vCPUs (AMD EPYC).", "HSE06 band edges of a bulk crystal in our DFT code (14 atoms): 7 s on 16 vCPUs (AMD EPYC).", "r²SCAN+rVV10 relaxation of a slab in our DFT code, 6 runs (70 to 142 atoms): 45 to 3,860 s each on 16 vCPUs (AMD EPYC, Intel Xeon).", "r²SCAN+rVV10 single point of a slab in our DFT code (142 atoms): 936 s on 60 vCPUs (Intel Xeon).", "r²SCAN+rVV10 single point of a slab in our DFT code, 2 runs (70 to 72 atoms): 36 to 94 s each on 16 vCPUs (AMD EPYC, Intel Xeon).", "r²SCAN+rVV10 single point of the table's slab in our DFT code (70 atoms): 31 s on 16 vCPUs (AMD EPYC).", "HSE06 band edges of SiC₂N₄, at listed points and over the zone, in our DFT code (14 atoms): 13 s on 16 vCPUs (AMD EPYC)."]}